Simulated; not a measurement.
{"series": "Ordered monolayers: R–SH → RS* + H*; bare rutile GeO₂(110); 2.80 molecules per nm²", "what_changes": "the tail", "about": "These values are gathered from the members' own records, and the series may have further members that aren't given here. A pair of members is compared in the methods that have both. The methods disagree on it if two put it in opposite orders, each by more than any stated margin, and it's otherwise too close to tell if one is within that margin. Signs are counted likewise. A percentage is null where the mean size is within the margin. Agreement between methods doesn't show that they're right.", "quantities": [{"quantity": "the energy of the equation, per molecule, in eV", "methods_and_checks": ["Plane-wave PAW DFT in VASP 6.6.1, at 0 K with no vibrations. rev-vdW-DF2 relaxed the structures, and r²SCAN+rVV10, optB88-vdW and BEEF-vdW are single points on those. These calculations missed our marks against measured monolayers, as their changes of work function are off by 69 to 87%, mostly too negative, and their energies are unchecked. A second, harder search of 55 random layers found a packing over 0.1 eV lower for 3 of them, by up to 0.3 eV (16%). It moved their changes of work function, which depend strongly on the packing, by about 0.14 eV (12%) on average, and by up to 1.6 eV."], "members": [{"member": "R = butyl", "rev-vdW-DF2": -1.74, "r²SCAN+rVV10": -1.92, "optB88-vdW": -1.91, "BEEF-vdW": -1.32}, {"member": "R = phenyl", "rev-vdW-DF2": -1.73, "r²SCAN+rVV10": -1.93, "optB88-vdW": -1.91, "BEEF-vdW": -1.29}, {"member": "R = octyl", "rev-vdW-DF2": -2.06, "r²SCAN+rVV10": -2.22, "optB88-vdW": -2.36, "BEEF-vdW": -1.61}, {"member": "R = 1H,1H,2H,2H-perfluorodecyl", "rev-vdW-DF2": -2.18, "r²SCAN+rVV10": -2.45, "optB88-vdW": -2.67, "BEEF-vdW": -2.03}, {"member": "R = octadecyl", "rev-vdW-DF2": -2.91, "r²SCAN+rVV10": -3.13, "optB88-vdW": -3.58, "BEEF-vdW": -2.16}], "agreement": {"margin": 0.1, "all methods": {"on_each_member's_sign": {"agree": 5, "disagree": 0}, "on_each_pair's_order": {"agree": 9, "disagree": 0, "too_close_to_tell": 1}}, "r²SCAN+rVV10 against rev-vdW-DF2": {"on_each_member's_sign": {"agree": 5, "disagree": 0}, "on_each_pair's_order": {"agree": 9, "disagree": 0, "too_close_to_tell": 1}, "mean_difference": -0.206, "mean_absolute_difference_as_percent_of_the_mean_size": 9.7, "mean_absolute_difference_in_changes_between_members_as_percent_of_their_mean_size": 9.3}, "optB88-vdW against rev-vdW-DF2": {"on_each_member's_sign": {"agree": 5, "disagree": 0}, "on_each_pair's_order": {"agree": 9, "disagree": 0, "too_close_to_tell": 1}, "mean_difference": -0.362, "mean_absolute_difference_as_percent_of_the_mean_size": 17.0, "mean_absolute_difference_in_changes_between_members_as_percent_of_their_mean_size": 46.8}, "BEEF-vdW against rev-vdW-DF2": {"on_each_member's_sign": {"agree": 5, "disagree": 0}, "on_each_pair's_order": {"agree": 9, "disagree": 0, "too_close_to_tell": 1}, "mean_difference": 0.442, "mean_absolute_difference_as_percent_of_the_mean_size": 20.8, "mean_absolute_difference_in_changes_between_members_as_percent_of_their_mean_size": 43.9}}}, {"quantity": "the change of work function, in eV", "methods_and_checks": ["Plane-wave PAW DFT in VASP 6.6.1, at 0 K with no vibrations. rev-vdW-DF2 relaxed the structures, and r²SCAN+rVV10, optB88-vdW and BEEF-vdW are single points on those. These calculations missed our marks against measured monolayers, as their changes of work function are off by 69 to 87%, mostly too negative, and their energies are unchecked. A second, harder search of 55 random layers found a packing over 0.1 eV lower for 3 of them, by up to 0.3 eV (16%). It moved their changes of work function, which depend strongly on the packing, by about 0.14 eV (12%) on average, and by up to 1.6 eV."], "members": [{"member": "R = butyl", "rev-vdW-DF2": -1.75, "r²SCAN+rVV10": -1.76, "optB88-vdW": -1.75, "BEEF-vdW": -1.7}, {"member": "R = phenyl", "rev-vdW-DF2": -1.67, "r²SCAN+rVV10": -1.66, "optB88-vdW": -1.68, "BEEF-vdW": -1.62}, {"member": "R = octyl", "rev-vdW-DF2": -1.78, "r²SCAN+rVV10": -1.8, "optB88-vdW": -1.78, "BEEF-vdW": -1.73}, {"member": "R = 1H,1H,2H,2H-perfluorodecyl", "rev-vdW-DF2": -0.75, "r²SCAN+rVV10": -0.75, "optB88-vdW": -0.74, "BEEF-vdW": -0.69}, {"member": "R = octadecyl", "rev-vdW-DF2": -1.75, "r²SCAN+rVV10": -1.76, "optB88-vdW": -1.75, "BEEF-vdW": -1.71}], "agreement": {"margin": 0.3, "all methods": {"on_each_member's_sign": {"agree": 5, "disagree": 0}, "on_each_pair's_order": {"agree": 4, "disagree": 0, "too_close_to_tell": 6}}, "r²SCAN+rVV10 against rev-vdW-DF2": {"on_each_member's_sign": {"agree": 5, "disagree": 0}, "on_each_pair's_order": {"agree": 4, "disagree": 0, "too_close_to_tell": 6}, "mean_difference": -0.006, "mean_absolute_difference_as_percent_of_the_mean_size": 0.6, "mean_absolute_difference_in_changes_between_members_as_percent_of_their_mean_size": 3.3}, "optB88-vdW against rev-vdW-DF2": {"on_each_member's_sign": {"agree": 5, "disagree": 0}, "on_each_pair's_order": {"agree": 4, "disagree": 0, "too_close_to_tell": 6}, "mean_difference": 0.0, "mean_absolute_difference_as_percent_of_the_mean_size": 0.3, "mean_absolute_difference_in_changes_between_members_as_percent_of_their_mean_size": 1.9}, "BEEF-vdW against rev-vdW-DF2": {"on_each_member's_sign": {"agree": 5, "disagree": 0}, "on_each_pair's_order": {"agree": 4, "disagree": 0, "too_close_to_tell": 6}, "mean_difference": 0.05, "mean_absolute_difference_as_percent_of_the_mean_size": 3.2, "mean_absolute_difference_in_changes_between_members_as_percent_of_their_mean_size": 1.9}}}]}